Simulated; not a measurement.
{"formula": "FrRh5S8", "space_group": "C2/m", "property": "effective masses", "method": {"name": "r²SCAN without spin–orbit coupling or phonons, as the bare bands' conductivity masses, averaged over each edge's carriers at 300 K", "program": "The DFT code and BoltzTraP2 26.3.1", "known_error": "We have no test on the edges of a gap that may lie between d levels, whose masses depend strongly on the functional."}, "notes": ["A carrier's mass is the harmonic mean over directions.", "The distance to the next band is the least at one k-point, among the states within 0.1 eV of the edge.", "Coordinates of k are in the reciprocal axes of the conventional cell.", "The remaining notes are on the crystal's structure and ground state.", "Nearly all the compounds of Fr from which the hull is built are copies of like elements' compounds, so a missing competing phase is likelier than usual."], "caution": "Some of these results are doubtful; see the notes after them.", "values": {"electron_mass_mₑ": 1.6, "electron_masses_by_direction_mₑ": {"at 21° from [101]": 0.91, "along b": 1.4, "at 19° from [10−1]": 34}, "electron_density_of_states_mass_mₑ": 5.0, "effective_density_of_conduction_states_at_300_K_per_cm3": 2.8e+20, "conduction_bottom_at": "near k = (0.33, 0.38, 0.33)", "distance_to_the_next_conduction_band_eV": 0.18, "hole_mass_mₑ": 2.3, "hole_masses_by_direction_mₑ": {"at 8° from a": 1.1, "along b": 4.1, "at 8° from the normal to the ab plane": 5.6}, "hole_density_of_states_mass_mₑ": 6.3, "effective_density_of_valence_states_at_300_K_per_cm3": 3.9e+20, "valence_top_at": "zone-boundary point k = (1, 0, −0.5)", "distance_to_the_next_valence_band_eV": 0.05}, "structure": {"cell": {"a": 18.191, "b": 3.539, "c": 8.701, "beta": 105.49}, "sites": [["Fr", "2a", 0, 0, 0], ["Rh", "2d", 0, 0.5, 0.5], ["Rh", "4i", 0.1604, 0, 0.4747], ["Rh", "4i", 0.2031, 0, 0.8291], ["S", "4i", 0.0775, 0, 0.6354], ["S", "4i", 0.2617, 0, 0.344], ["S", "4i", 0.3224, 0, 0.0163], ["S", "4i", 0.4108, 0, 0.6592]], "relaxed_in": "r²SCAN", "starting_structure": "a guess, made by putting other elements into another crystal's structure, with its cell estimated from like compounds, by learned potentials and a fit to DFT's volumes"}, "ground_state": {"method": "r²SCAN", "program": "dft", "energy_above_hull_meV_per_atom": 0, "magnetic_order": "none"}, "notes_on_the_results": {"notes": ["The gap of these bands, 0.63 eV, is well under HSE06's with spin–orbit coupling, 1.37, but HSE06 can overstate the gaps of such compounds, so either may be the nearer.", "The remaining notes are on the crystal's structure and ground state.", "At its size, the gap in r²SCAN is typically 20 to 40% too narrow, by our tests, and can be under half the real one."]}, "run_times": {"this_property": ["r²SCAN single point with band energies, 5 runs (14 atoms, 96 k-points): from 13 s (bands at 60 k-points) to 47 s (bands at 268 k-points) on 16 vCPUs, summing to 2.8 min.", "r²SCAN single point with band energies (14 atoms, 96 k-points, bands at 2 k-points): 46 s on 4 vCPUs (Intel Xeon).", "BoltzTraP2, band interpolation and Boltzmann transport (14 atoms, 6 bands, 573 irreducible k-points): 9 s on 4 vCPUs (AMD EPYC).", "Together these used 49 vCPU-minutes."]}}